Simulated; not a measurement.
{"reaction": "VOCl3 + (CH3)3CNH2 → VO((CH3)3CNH)Cl2 + HCl", "what": "Protolysis in the gas: the (CH3)3CNH of (CH3)3CNH2 takes the place of Cl on V, and that leaves with its H.", "about": "One reaction of two uncharged molecules in the gas. The first is a precursor for atomic layer or chemical vapour deposition, a fragment of one or the product of its earlier exchanges, and the other a co-reactant, etchant, by-product or radical that it may meet. Such reactions run where doses overlap, and are only analogues of those on a surface. The reaction was listed by rule, so the same pair may react faster in another way, and its molecules may never have been made. Each is taken as a monomer, though some, such as BH3 and many of Al's, dimerise. Formulas show which atoms are joined, and no multiple bonds.", "method": {"program": "PySCF 2.15.1, in Gaussian basis sets with density fitting. Elements beyond Kr have scalar-relativistic core potentials, and lighter ones no relativity.", "search": "The learned potential OrbMol-v2 searched each molecule's shapes, conformers and spins. It sought the path from random guesses with the bonds half made, and by drawing the free molecules together, and followed each saddle down on both sides. Isomers of one complex are taken to interconvert freely.", "structures": "The lowest few forms of each molecule and the lowest path's saddles were relaxed in ωB97X-D3(BJ), in def2-TZVP with def2-SVP on C and H. So were that path's intermediates, and the reactants' complex and the deepest one where the potential binds them by over 34 kJ/mol, in one whole spin. That functional also gave the harmonic vibrations (by finite differences), the dipoles, the Mayer bond orders and the Hirshfeld charges, whose free atoms are spherical, spin-restricted Hartree–Fock ones.", "energies": "Single points on those structures in def2-TZVPD, with no counterpoise correction. ωB97M-V is the main method, and each molecule has the spin that is lowest in it. Open shells are unrestricted, and so is a singlet saddle, pair's complex or molecule with a partly filled d shell, where ωB97X-D3(BJ) finds that lower. Those states were tested for stability only in that functional, from which the others start. The d⁰ molecules of Cr, Ru and Os were tested too, unless a doubt says otherwise, but are taken as open shells only where all four functionals prefer that by 8 kJ/mol or more, since exact exchange favours it. Other singlet molecules are restricted and untested. r²SCAN has no exact exchange, and usually puts barriers too low. Spin–orbit coupling is left out, but for the levels of free O, OH and halogen atoms, which are from separate first-order PBE0 runs in our DFT code.", "CCSD(T)": "On restricted Hartree–Fock orbitals with a frozen core, in def2-TZVPP, plus MP2's change on going to def2-QZVPP. It isn't extrapolated to a complete basis. Transition metals' outer s and p shells, and the d shells of Ga to Br and In to I, are correlated in these valence bases with no counterpoise correction, which overbinds their saddles and complexes (by up to 26 kJ/mol, or 39%, in a few tests in MP2).", "thermal_terms": "Ideal gases at 1 bar, of rigid rotors with unscaled harmonic vibrations, each in one conformer. The entropy of modes under about 100 cm⁻¹ is damped by Grimme's formula. All the methods share these terms.", "rates": "Transition-state theory from the free reactants over each saddle, with Eckart's tunnelling. That is in series with their meeting, as hard spheres 5 Å across, and with the products' parting, by detailed balance with such a meeting (or for a single product, with its falling apart at kT/h). They're forward rates, in the limit of high pressure, with any complex in a steady state. An error of 10 kJ/mol changes one eightfold at 300 °C. The shared entropies' error can be tenfold too, and isn't in the spread."}, "known_errors": ["Against measurements on small molecules, ωB97M-V missed three of our five marks. Its reaction enthalpies are off by 7 kJ/mol on average (8%) in 27 cases with no transition metal, which passed, and by 20 (24%) in 14 with one, which missed. Its 16 rates of abstraction are off threefold on average, which passed. Its 12 other rates are off twentyfold, and their changes between like cases by 106%, which missed. The worst are its only two of transition metals: Ti(NMe2)4 with NH3 is ten million times too slow, for no known reason, and Fe(CO)4 with H2, which changes spin, 20,000 times too fast. Its 20 activation energies are off by 7 kJ/mol (42%), which missed. In that order CCSD(T), which lacks that Ti case, is off by 6%, 16%, elevenfold, eightfold and 21%. Four more cases have no calculated rate. Nearly all the rates are of silanes and germanes, and none is of Mo, W, Ru, Rh or Ir, nor of an exchange between centres, a silylation, an addition to an oxo or a transfer of O.", "In 47 random cases with a rate, most of them small, a separate search from other random starts gave one over ten times higher in 1 (2%), by 300,000 times, and over ten times lower in 2.", "DFT refines only the potential's lowest saddle for a stage, unless that fails. "], "molecules": {"VOCl3": {"spin": "singlet", "reacting_bonds": ["V–Cl 2.12 Å, order 1.12"], "charges_e": ["V +0.45"], "dipole_D": 0.34, "symmetry_number": 3}, "(CH3)3CNH2": {"spin": "singlet", "reacting_bonds": ["H–N 1.02 Å, order 0.99"], "dipole_D": 1.29, "symmetry_number": 1}, "VO((CH3)3CNH)Cl2": {"spin": "singlet", "reacting_bonds": ["V–N 1.78 Å, order 1.27"], "charges_e": ["V +0.46"], "dipole_D": 4.92, "symmetry_number": 1}, "HCl": {"spin": "singlet", "reacting_bonds": ["H–Cl 1.28 Å, order 0.99"], "dipole_D": 1.26, "symmetry_number": 1}}, "reaction_enthalpy_at_298_K_kJ_mol": {"ωB97M-V": -8.6, "PW6B95-D3(BJ)": -4.4, "PBE0-D3(BJ)": -5.0, "r²SCAN-D4": 0.6, "CCSD(T)": -18.7, "range": "19.3 kJ/mol, of values near zero", "signs": "too near zero to tell"}, "of_which_zero_point_kJ_mol": -11.3, "reaction_entropy_at_298_K_J_mol_K": -23.1, "ωB97M-V_reaction_free_energy_at_1_bar_kJ_mol": {"100 °C": 0.6, "200 °C": 3.5, "300 °C": 6.3, "400 °C": 9.1}, "paths": [{"whole_spin": "singlet", "tries": 160, "path": "The lowest found. A lower one may exist.", "stages": [{"saddle_between": "the reactants' complex and the products' complex, by descents on the potential, whose saddle is like this one", "imaginary_mode_cm-1": "1014i", "enthalpy_over_the_free_reactants_at_298_K_kJ_mol": {"ωB97M-V": 44.8, "PW6B95-D3(BJ)": 42.9, "PBE0-D3(BJ)": 32.5, "r²SCAN-D4": 30.8, "range": "14.0 kJ/mol, 37% of their mean size", "signs": "agree"}, "of_which_zero_point_kJ_mol": -10.6, "entropy_at_298_K_J_mol_K": -175.6, "parting": ["V–Cl 3.00 Å, order 0.32", "H–N 1.34 Å, order 0.32"], "forming": ["V–N 1.91 Å, order 0.88", "H–Cl 1.50 Å, order 0.61"], "charge_on_the_first_reactants_atoms_e": -0.23, "structure_Å": "V 0.00 0.00 0.00; Cl -0.36 -2.02 0.65; Cl -1.48 0.27 -1.53; Cl 0.18 2.99 -0.25; O 1.42 -0.03 -0.57; C -2.25 0.94 1.94; H -2.33 1.71 1.16; H -3.08 1.09 2.65; H -2.39 -0.06 1.49; C -0.91 1.04 2.68; C -0.75 -0.09 3.70; H -0.82 -1.08 3.22; H 0.22 -0.02 4.21; H -1.54 -0.02 4.46; C -0.77 2.41 3.36; H -0.89 3.22 2.63; H -1.54 2.51 4.14; H 0.21 2.51 3.84; N 0.18 0.93 1.66; H 0.23 2.05 0.93; H 1.10 0.84 2.09"}], "lowest_complexes_found": [{"what": "the reactants' complex", "enthalpy_over_the_free_reactants_at_298_K_kJ_mol": {"ωB97M-V": -69.5, "PW6B95-D3(BJ)": -69.8, "PBE0-D3(BJ)": -70.5, "r²SCAN-D4": -66.5, "range": "4.0 kJ/mol, 6% of their mean size", "signs": "agree"}, "entropy_at_298_K_J_mol_K": -183.3, "parting": ["V–Cl 2.23 Å, order 0.98", "H–N 1.02 Å, order 0.94"], "forming": ["V–N 2.19 Å, order 0.52", "H–Cl 2.44 Å, order 0.04"], "charge_on_the_first_reactants_atoms_e": -0.29}]}], "rates": {"°C": [100, 200, 300, 400], "log10_rate_constant_cm3_per_molecule_and_s": {"ωB97M-V": [-21.6, -20.3, -19.5, -18.8], "PW6B95-D3(BJ)": [-21.4, -20.1, -19.3, -18.6], "PBE0-D3(BJ)": [-19.9, -19.0, -18.3, -17.8], "r²SCAN-D4": [-19.7, -18.8, -18.2, -17.7], "range": [1.9, 1.5, 1.3, 1.1]}, "ωB97M-V_log10_chance_per_collision": [-12.1, -10.9, -10.0, -9.4], "ωB97M-V_limited_at_300_°C_by": "a saddle", "ωB97M-V_tunnelling_factor_at_the_highest_saddle": [2.0, 1.5, 1.3, 1.2]}, "run_times": ["search over shapes, conformers and spins, with the learned potential OrbMol-v2, 4 runs (2 to 19 atoms): 10 to 121 s each on 4 vCPUs (AMD EPYC, Intel Xeon).", "ωB97X-D3(BJ) relaxations and vibrations, and single points in four functionals, in PySCF, 2 runs (5 to 19 atoms): 162 to 2,352 s each on 8 vCPUs (AMD EPYC).", "ωB97X-D3(BJ) relaxations and vibrations, and single points in four functionals, in PySCF, 2 runs (2 to 16 atoms): 8 to 340 s each on 4 vCPUs (AMD EPYC).", "search for a reaction's path, with the learned potential OrbMol-v2, 2 runs (21 atoms): 664 to 668 s each on 16 vCPUs (AMD EPYC).", "ωB97X-D3(BJ) saddle search and vibrations, and single points in four functionals, in PySCF (21 atoms): 1,201 s on 16 vCPUs (AMD EPYC).", "ωB97X-D3(BJ) relaxation of a complex, its vibrations, and single points in four functionals, in PySCF (21 atoms): 1,694 s on 16 vCPUs (Intel Xeon).", "CCSD(T) in a triple-zeta basis, and MP2 in that and a quadruple-zeta one, in PySCF (5 atoms): 396 s on 8 vCPUs (AMD EPYC).", "CCSD(T) in a triple-zeta basis, and MP2 in that and a quadruple-zeta one, in PySCF (16 atoms): 439 s on 16 vCPUs (AMD EPYC).", "CCSD(T) in a triple-zeta basis, and MP2 in that and a quadruple-zeta one, in PySCF (19 atoms): 6,914 s on 32 vCPUs (AMD EPYC).", "CCSD(T) in a triple-zeta basis, and MP2 in that and a quadruple-zeta one, in PySCF (2 atoms): 4 s on 4 vCPUs (AMD EPYC)."]}